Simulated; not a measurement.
{"formula": "Cs2NpSe3", "space_group": "C2/m", "property": "orbital make-up of the electronic states", "method": {"name": "r²SCAN+rVV10, with Löwdin's projections of the states", "program": "our DFT code", "known_error": "In our tests on 61 crystals, our DFT code and VASP agreed within 0.05 eV on a centre and 1 point on a share nine times in ten, but another choice of orbitals often changes a share by 10 to 60% of itself, and typically moves a centre by 0.1 eV, or by 0.3 for an early metal's d and 0.7 for a metal's p."}, "notes": ["Our DFT code projects the states on free atoms' orbitals, made orthogonal by Löwdin's method, and our own script averages over energy, so counts and shares are approximate.", "A shell's centre is the mean energy of the middle 80% of its filled states, over all its element's atoms, and its marks are the means around their 10% and 90% points. Its count includes its share of the bonds, so a formally empty shell has one too.", "Energies are from the valence-band top, and states are counted down to −12 eV, or −17 for Cs 5p, Np 6d and Se 4p. A shell may have gaps between its marks, so its centre is a mean and needn't be a level. Weight in a distant band can pull a mark far out, and the centre too.", "In reality the 5f states of Np are much changed by spin–orbit coupling and by correlation, which are left out, so their figures are only a rough guide.", "The shares of the highest filled and the lowest empty state are means over any states that are degenerate with them. Those within 0.3 eV can differ, since a flatter band nearby can outweigh that state.", "The rest of the states lies in shells that aren't named, such as most elements' outer s, or in no orbital, as between the atoms. Most metals' empty p shells aren't projected on, so their neighbours' counts and shares take in part of that weight.", "The empty d shell of Cs isn't projected on, so the other atoms' shares take in part of that weight.", "The d shell of Np is wide enough to take in part of the neighbours' states, so its weight in the filled states can be too high.", "These states are calculated without spin–orbit coupling, which would split Cs 5p and Se 4p.", "The remaining notes are on the crystal's structure and ground state.", "A partly filled 5f shell has several states in r²SCAN, and a calculation can end in one that is up to 0.1 eV per atom above the lowest, with another gap and another ranking of the magnetic orders.", "The ground state's moments on neptunium are the spins alone, without the orbital moments that spin–orbit coupling brings. The real moments on neptunium, and their order, may be quite different, or they may vanish.", "r²SCAN puts the filled 5f levels of neptunium too high and the empty ones too low, so the real gap may be much wider than r²SCAN's.", "With spin–orbit coupling a gap in r²SCAN+rVV10 is usually too narrow, so it needn't be nearer the real one than the gap without.", "r²SCAN+rVV10 can choose the wrong magnetic order, or give one to a crystal that really has none."], "caution": "The crystal's structure or ground state is in some doubt; see the notes after the results.", "values": {"filled_shells": {"Cs 5p": {"electrons_per_atom": 6.0, "centre_eV": -8.16, "lower_mark_eV": -8.7, "upper_mark_eV": -7.4}, "Np 6d": {"electrons_per_atom": 2.2, "centre_eV": null, "lower_mark_eV": null, "upper_mark_eV": -1.1}, "Np 5f": {"electrons_per_atom": 3.9, "centre_eV": -0.75, "lower_mark_eV": -1.4, "upper_mark_eV": -0.2}, "Se 4p": {"electrons_per_atom": 4.8, "centre_eV": -1.39, "lower_mark_eV": -2.5, "upper_mark_eV": -0.4}}, "shares_within_0.3_eV_of_the_valence_band_top_percent": {"Se 4p": 52, "Np 5f": 43, "Np 6d": 2, "the rest": 4}, "shares_within_0.3_eV_of_the_conduction_band_bottom_percent": {"Np 5f": 83, "Se 4p": 11, "Np 6d": 2, "the rest": 3}, "shares_of_the_highest_filled_state_percent": {"Se 4p": 59, "Np 5f": 34, "Np 6d": 3, "the rest": 3}, "shares_of_the_lowest_empty_state_percent": {"Np 5f": 86, "Se 4p": 7, "Np 6d": 4, "the rest": 3}}, "structure": {"cell": {"a": 7.776, "b": 13.391, "c": 8.697, "beta": 107.53}, "sites": [["Cs", "2a", 0, 0, 0], ["Cs", "2d", 0, 0.5, 0.5], ["Cs", "4g", 0, 0.3538, 0], ["Np", "4h", 0, 0.1682, 0.5], ["Se", "4i", 0.1719, 0, 0.6871], ["Se", "8j", 0.2347, 0.1975, 0.3037]], "relaxed_in": "r²SCAN+rVV10", "starting_structure": "a guess, made by putting other elements into another crystal's structure, and relaxing or resizing it with learned potentials"}, "ground_state": {"method": "r²SCAN+rVV10", "program": "our DFT code", "energy_above_hull_meV_per_atom": 0, "magnetic_order": "antiferromagnetic"}, "notes_on_the_results": {"notes": ["Part of Np 6d lies far down, among the s bands, which pull its lower mark down to −11.6 eV, and can pull its centre too, which comes out at −3.15 eV, so neither is given as a value.", "The highest energy at which Cs 5p holds most of the states is −7.39 eV, and the next band begins 4.40 eV above that.", "The remaining notes are on the crystal's structure and ground state.", "The ground state's band edges weren't searched for again with spin–orbit coupling, so its gap with that may be too wide."]}, "run_times": {"this_property": ["Our DFT code, r²SCAN+rVV10 single point with density of states (24 atoms, 36 k-points, 280-point k-mesh for the density of states, spin-polarised): 12 min on 16 vCPUs (Intel Xeon)."]}}